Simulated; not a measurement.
{"film": "amorphous In–Si–Zn oxide (In:Si:Zn = 3:1:2)", "defect": "one H in an oxygen vacancy", "series": "Single H atoms in oxygen vacancies in amorphous In–Si–Zn oxide (In:Si:Zn = 3:1:2), from site to site", "method": "Plane-wave PAW DFT in our DFT code, at the one k-point (¼, ¼, ¼) and at the film's own fixed lattice. r²SCAN found the structures, with the middle of a smooth cutoff at 330 eV in the searches and then at 540 eV. HSE06, DD-PBE0 and HISS are single points at those structures, at 510 eV. DD-PBE0 has 1/ε∞ = 0.282 of exact exchange, by the film's calculated ε∞, and HISS is a double range-separated hybrid. An even number of electrons was relaxed without spin, and then tested for a lower magnetic state in r²SCAN, but in the hybrids only at saddles with a narrow gap. \"HSE06, relaxed\" is no single point, but has each structure converged again in HSE06. At each charge DFT relaxed starting structures about the site, and for a full shell that stayed there a learned potential proposed more. The lowest form at the site was taken, which needn't be the lowest in the cell. Where hops were searched, it then settled, step by step, into any lower minimum that it reaches with its electrons kept, either over less than 0.2 eV or, if that minimum is no hop away, by a way no higher than its lowest hop. Values are for the settled form unless they say otherwise. Only forms with the H on metal were searched, and a hydroxyl beside trapped electrons may lie lower, as one did by 1.1 eV in r²SCAN in a cell of amorphous SnO₂. Further electrons count as the defect's if a metal within 4.2 Å of the H has a good share of them, so their trap may be a new bond beside it. Some starts at −1 moved metals, an O or the H by 1 to 3 Å to make room for one, and how fast such a form arises is unknown. The learned potential followed up only the first round of those starts, and only where that gave a new or lower form. A hop moves an O or H by over 1.5 Å to another site, or changes what an H is bonded to. It keeps any trapped electrons at every minimum and saddle on its way, and in r²SCAN has a barrier back of at least 0.15 eV. Its barrier is r²SCAN's highest saddle over the start, with no zero-point energy or correction for images. Where it has several, those within 0.1 eV of that one were tested too, and some lower ones, as where its prefactor is large. Its rate adds the waiting time over any of them that lengthens the wait by a quarter or more in some method. An untested one may still be the slowest. A rate is along that one way, and counts no time in any minimum but the start. A hop's end may fall further. A single hop may be undone, so these aren't the activation energies of diffusion. Climbing-image nudged elastic bands (NEBs) ran towards the likeliest neighbouring minima. A saddle was sought at each hump, and any that converged was relaxed down both sides, until saddles, or NEBs with no hump, joined the two ends, or a few rounds had run. The lowest hops found are given, with each sort of end in turn. Rates are from harmonic transition-state theory with quantum modes and no thermal expansion, times Skodje and Truhlar's tunnelling factor for a parabolic barrier. A prefactor is one saddle's rate divided by exp(−barrier/kT), so it includes the zero-point energy, which the barrier leaves out. Every method's rate has r²SCAN's prefactor, in which any other mode within 15 cm⁻¹ of zero counts as 15. The modes are the whole cell's, at the lower cutoff. Structures and charges are r²SCAN's. A metal counts as bonded to O and to H within 2.65 and 2.45 Å for In, 2.15 and 1.95 Å for Si and 2.5 and 2.25 Å for Zn. A bond to O is broken or made if it passes that by 0.15 Å on both sides. Coordinates are in Å from the O, the vacant site, the H or the middle of two H.", "film's_making": "The film is modelled by 6 cubic and periodic cells of 145 atoms, with no surface and no hydrogen of their own. They're fully oxidised (In at +3, Si at +4, Zn at +2), so no cation dopes them, and they have no carriers. A learned potential cooled each from a melt, at 30 K/ps from 1,900 to 700 K, at no pressure. Its cations began mixed at random, and cells so small can't show whether they would separate. r²SCAN relaxed the cells to zero pressure, though a cube keeps a shear stress, mostly of 1 to 2 GPa, and aged them: it put a vacancy (neutral, and +2) or a proton at each O, or a hydride beside each metal atom, relaxed, undid that and relaxed again, and kept forms that were over 0.04 eV lower with no O–O or metal–metal bond. A wider search can still find lower ones. A sputtered or ALD film isn't made so, and its structure may differ.", "known_errors": "A random sample of defects was repeated, across some tens of amorphous oxides of In or Sn with various other cations. At the same structures, 55 r²SCAN barriers differed in VASP by 0.04 eV (root mean square; 5% of their mean). Against the RPA at the same structures, 227 barriers differed by 14% of their mean in r²SCAN, 8% in HSE06, 7% in DD-PBE0 and 18% in HISS (root mean squares). On average r²SCAN's were 7% lower, and HISS's 7% higher. The following tests are of the same methods in amorphous In–Ga–Zn oxides, and not in this film. At 34 sites r²SCAN's search was repeated with twice the effort and another seed. Of their 50 lowest barriers, 37 stayed within 0.05 eV. The rest moved by a median of 24%, and three several-fold, mostly as the defect began in another form. At the full cutoff and with opposite finite differences, 12 hops' r²SCAN prefactors moved by 0.08 of a decade (root mean square; 20%), but the harmonic approximation itself wasn't tested. Converged again in cells eight times as large, in r²SCAN at the lower cutoff, 61 barriers moved by 0.10 eV (root mean square; 12% of their mean), and most where the defect rearranges the film widely. Nine more had saddles whose filled level lay over r²SCAN's conduction edge or within 0.3 eV of it, and at least four of those ionised. Even with their electrons kept at the defect, the nine fell by 25% on average (17% in HSE06 at those structures), and two by over 75%.", "lab_check": "Nothing that this method gives for defects in this film has been checked against measurements. Against six measured amorphous oxides with Sn or Mg, HSE06's gaps were on average 31% too narrow, and HISS's and DD-PBE0's 12 and 15% off (root mean squares). What follows is of the same method in oxides of In, Ga and Zn alone. We found no measured barrier or rate that is known to be this defect's, so these values are unchecked. Models of films' anneals and transistors' drift that were built on like calculations have missed their tests against measurements.", "cell": {"atoms": "In30 Si10 Zn20 O85", "side_Å": 12.19, "film's_density_g/cm³": 5.81}, "site": "cell 4, site 87 (In4), an O that was chosen at random, apart from its cell's others, but its defect then led to a lower form of the cell, in which it needn't be a typical one", "charges": [{"charge": "+1", "start": {"vacant_O_site_in_the_perfect_film": {"its_metals_(and_how_many_O_each_has)": "In at 2.08 Å (5 O), In at 2.15 Å (6 O), In at 2.20 Å (6 O), In at 2.50 Å (6 O)", "Bader_charge_e": -1.28, "electron's_potential_energy_over_the_mean_at_O_eV": -0.17}, "hydrogen_is": "H on metal", "hydrogen": [{"nearest_O_Å": 2.671, "its_metals": "In at 1.88 Å (5 O), In at 2.05 Å (6 O)", "Bader_charge_e": -0.47}]}, "search": "36 relaxations at neighbouring places, 27 NEBs and 36 saddles", "hops": [{"hop": "the O about the H rearrange", "saddles_on_the_way": 1, "H_moves_Å": [0.64], "film's_change": {"furthest_move": "O by 1.70 Å", "move_over_0.5_Å": "1 O and 1 In", "bonds_broken": "5 In–O", "bonds_made": "2 In–O"}, "saddle": {"its_unstable_mode_moves_most": "O", "hydrogen": [{"nearest_O_Å": 2.626, "its_metals": "In at 1.81 Å (4 O), In at 1.98 Å (5 O)", "Bader_charge_e": -0.44}], "moving_O's_metals": "In at 2.02 Å (5 O), In at 2.02 Å (5 O)", "atoms_within_3.5_Å_of_the_moving_O_xyz": "O 0.00 0.00 0.00; In 1.93 0.12 0.58; In -1.96 -0.29 -0.41; H 1.32 -1.20 1.92; O -2.31 0.15 1.70; O 1.34 -0.14 -2.74; O 2.61 -1.49 -0.76; Si 1.81 -1.59 -2.15; O -2.63 1.84 -0.65; O -2.02 -0.58 -2.54; O 0.50 -2.64 -1.94; O -2.13 -2.51 -0.52; O -0.35 3.31 0.51; O 2.91 1.63 -0.56; In -0.27 -3.40 0.14; In -1.01 -1.14 3.06; O 2.01 1.96 2.02", "imaginary_wavenumber_cm⁻¹": 94}, "end": {"hydrogen_is": "H on metal", "hydrogen": [{"nearest_O_Å": 2.455, "its_metals": "In at 1.81 Å (4 O), In at 1.95 Å (5 O)", "Bader_charge_e": -0.42}]}, "end_over_the_start_eV": {"r²SCAN": 0.02, "HSE06": -0.04, "DD-PBE0": -0.05, "HISS": -0.08, "HSE06, relaxed": -0.03}, "barrier_eV": {"r²SCAN": 0.24, "HSE06": 0.17, "DD-PBE0": 0.16, "HISS": 0.09, "HSE06, relaxed": 0.2}, "barrier's_range_across_methods": {"eV": 0.15, "percent_of_their_mean": 89}, "zero-point_change_eV": 0.03, "rates": {"100 °C": {"prefactor_THz": 0.53, "log10_of_the_rate_per_second": {"r²SCAN": 8.5, "HSE06": 9.4, "DD-PBE0": 9.6, "HISS": 10.5, "HSE06, relaxed": 9.1}, "range_in_decades": 2.0, "H's_rate_over_D's": 0.9}, "250 °C": {"prefactor_THz": 0.69, "log10_of_the_rate_per_second": {"r²SCAN": 9.5, "HSE06": 10.2, "DD-PBE0": 10.3, "HSE06, relaxed": 10.0}, "range_in_decades": 0.8, "H's_rate_over_D's": 0.9}, "400 °C": {"prefactor_THz": 0.78, "log10_of_the_rate_per_second": {"r²SCAN": 10.1, "HSE06": 10.6, "DD-PBE0": 10.7, "HSE06, relaxed": 10.4}, "range_in_decades": 0.6, "H's_rate_over_D's": 1.0}}, "notes": ["No rate is given where the highest saddle counted, with its zero-point energy, is under 2kT, or where it would pass kT/h, as the theory then fails."]}, {"hop": "from H on metal to a hydroxyl", "saddles_on_the_way": 1, "H_moves_Å": [1.77], "film's_change": {"furthest_move": "O by 0.46 Å", "bonds_broken": "1 In–O"}, "saddle": {"its_unstable_mode_moves_most": "H", "hydrogen": [{"nearest_O_Å": 1.448, "next_O_Å": 2.6, "between_those_O_Å": 3.02, "nearest_O's_metals": "Zn at 2.01 Å (4 O), In at 2.14 Å (5 O), In at 2.18 Å (5 O)", "its_metals": "In at 1.97 Å (4 O), In at 2.37 Å (5 O)", "Bader_charge_e": -0.02}], "atoms_within_3.5_Å_of_the_moving_H_xyz": "H 0.00 0.00 0.00; O -0.59 0.40 1.26; In 0.38 0.48 -1.87; In -2.04 -1.04 0.63; O 1.01 2.37 -0.38; Zn -0.51 2.39 0.95; In 1.56 -2.20 -0.96; O 0.69 -2.79 0.92; O 2.20 1.16 1.86; O 2.97 -0.49 -1.07; In 0.49 0.53 3.14; O -3.26 0.26 -0.78; O -1.86 -2.83 -0.44; O 1.17 -1.20 -2.99; Si 2.17 2.55 0.85; O -1.29 0.89 -3.08", "imaginary_wavenumber_cm⁻¹": 1166}, "end": {"hydrogen_is": "a hydroxyl", "hydrogen": [{"nearest_O_Å": 0.978, "next_O_Å": 2.42, "between_those_O_Å": 2.87, "nearest_O's_metals": "Zn at 2.13 Å (4 O), In at 2.23 Å (5 O), In at 2.25 Å (5 O)", "Bader_charge_e": 0.56}], "trapped_electrons": {"of_the_highest_filled_level": "In with 4 O has 22% (and gains 0.79 e), In with 5 O has 9% (and gains 0.28 e)", "closest_of_those_metals": "In–In at 2.91 Å, against 3.17 in the perfect film"}}, "end_over_the_start_eV": {"r²SCAN": 0.01, "HSE06": -0.1, "DD-PBE0": -0.07, "HISS": 0.07, "HSE06, relaxed": -0.08}, "barrier_eV": {"r²SCAN": 0.87, "HSE06": 0.88, "DD-PBE0": 0.92, "HISS": 1.09, "HSE06, relaxed": 0.9}, "barrier's_range_across_methods": {"eV": 0.22, "percent_of_their_mean": 23}, "zero-point_change_eV": -0.06, "rates": {"100 °C": {"prefactor_THz": 63.0, "log10_of_the_rate_per_second": {"r²SCAN": 2.0, "HSE06": 1.9, "DD-PBE0": 1.3, "HISS": -0.9, "HSE06, relaxed": 1.7}, "range_in_decades": 2.9, "H's_rate_over_D's": 3.1}, "250 °C": {"prefactor_THz": 26.0, "log10_of_the_rate_per_second": {"r²SCAN": 5.0, "HSE06": 4.9, "DD-PBE0": 4.5, "HISS": 3.0, "HSE06, relaxed": 4.8}, "range_in_decades": 2.1, "H's_rate_over_D's": 2.0}, "400 °C": {"prefactor_THz": 18.0, "log10_of_the_rate_per_second": {"r²SCAN": 6.7, "HSE06": 6.7, "DD-PBE0": 6.3, "HISS": 5.1, "HSE06, relaxed": 6.5}, "range_in_decades": 1.6, "H's_rate_over_D's": 1.7}}}, {"hop": "from H on metal to a hydroxyl", "saddles_on_the_way": 1, "H_moves_Å": [1.12], "film's_change": {"furthest_move": "O by 0.88 Å", "move_over_0.5_Å": "1 O and 1 Zn", "bonds_broken": "1 In–O and 1 Zn–O"}, "saddle": {"its_unstable_mode_moves_most": "H", "hydrogen": [{"nearest_O_Å": 1.422, "next_O_Å": 2.7, "between_those_O_Å": 3.56, "nearest_O's_metals": "In at 2.05 Å (5 O), In at 2.07 Å (5 O)", "its_metals": "In at 1.91 Å (4 O), In at 2.16 Å (5 O), In at 2.41 Å (5 O)", "Bader_charge_e": -0.08}], "atoms_within_3.5_Å_of_the_moving_H_xyz": "H 0.00 0.00 0.00; O -0.96 -1.04 0.18; In 0.76 1.45 -0.99; In 1.76 -1.24 -0.06; In -1.73 0.14 1.67; O 1.61 -0.25 -2.15; O 1.07 -1.87 1.90; In -0.98 -2.34 -1.43; O -0.98 1.88 -2.15; O -0.61 1.61 2.58; O 0.94 -2.92 -1.03; O 3.22 0.48 -0.11; O -3.00 1.33 0.21; In -2.77 0.86 -1.94", "imaginary_wavenumber_cm⁻¹": 1088}, "end": {"hydrogen_is": "a hydroxyl", "hydrogen": [{"nearest_O_Å": 0.995, "next_O_Å": 2.65, "between_those_O_Å": 2.85, "nearest_O's_metals": "In at 2.10 Å (5 O), In at 2.14 Å (5 O)", "Bader_charge_e": 0.44}], "trapped_electrons": {"of_the_highest_filled_level": "In with 4 O has 19% (and gains 0.69 e), In with 5 O has 8% (and gains 0.29 e)", "closest_of_those_metals": "In–In at 2.90 Å, against 3.17 in the perfect film"}}, "end_over_the_start_eV": {"r²SCAN": 0.63, "HSE06": 0.51, "DD-PBE0": 0.54, "HISS": 0.66}, "barrier_eV": {"r²SCAN": 1.16, "HSE06": 1.15, "DD-PBE0": 1.19, "HISS": 1.32, "HSE06, relaxed": 1.17}, "barrier's_range_across_methods": {"eV": 0.17, "percent_of_their_mean": 14}, "zero-point_change_eV": -0.05, "rates": {"100 °C": {"prefactor_THz": 95.0, "log10_of_the_rate_per_second": {"r²SCAN": -1.7, "HSE06": -1.6, "DD-PBE0": -2.1, "HISS": -3.8, "HSE06, relaxed": -1.8}, "range_in_decades": 2.3, "H's_rate_over_D's": 2.7}, "250 °C": {"prefactor_THz": 48.0, "log10_of_the_rate_per_second": {"r²SCAN": 2.5, "HSE06": 2.6, "DD-PBE0": 2.2, "HISS": 1.0, "HSE06, relaxed": 2.4}, "range_in_decades": 1.6, "H's_rate_over_D's": 1.9}, "400 °C": {"prefactor_THz": 37.0, "log10_of_the_rate_per_second": {"r²SCAN": 4.9, "HSE06": 5.0, "DD-PBE0": 4.6, "HISS": 3.7, "HSE06, relaxed": 4.8}, "range_in_decades": 1.3, "H's_rate_over_D's": 1.6}}, "notes": ["At the end, relaxing in HSE06 led to another structure, with a move of 1.6 Å, so that has no value."]}]}], "note_on_the_runs": "A run of rough relaxations has up to four, with the time of all and the steps of the longest.", "run_times": ["rough r²SCAN relaxations of a search, in our DFT code, 45 runs (145 atoms): 273 to 1,312 s each on 4 vCPUs (AMD EPYC, Intel Xeon).", "rough r²SCAN bands, with their saddles and descents, in our DFT code, 81 runs (145 atoms): 111 to 4,779 s each on 4 vCPUs (AMD EPYC, Intel Xeon).", "r²SCAN saddle search and single point, in our DFT code, 3 runs (145 atoms): 151 to 207 s each on 8 vCPUs (AMD EPYC, Intel Xeon).", "single points in HSE06, DD-PBE0, HISS, with the search for lower states, in our DFT code, 6 runs (145 atoms): 37 to 63 s each on one H100.", "HSE06 saddle search and single point, in our DFT code, 3 runs (145 atoms): 26 to 39 s each on one H100.", "r²SCAN relaxation and single point, in our DFT code, 3 runs (145 atoms): 242 to 256 s each on 8 vCPUs (Intel Xeon).", "HSE06 relaxation and single point, in our DFT code, 3 runs (145 atoms): 20 to 39 s each on one H100.", "the whole cell's rough r²SCAN force constants, by finite differences, in our DFT code, 4 runs (145 atoms): 128 to 149 s each on one H100."]}